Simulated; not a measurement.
{"film": "amorphous InGaZnO₄", "defect": "one F in place of an O", "series": "F atoms in place of O in amorphous InGaZnO₄, from site to site", "method": "Plane-wave PAW DFT in our DFT code, at the one k-point (¼, ¼, ¼) and at the film's own fixed lattice. r²SCAN found the structures, with the middle of a smooth cutoff at 330 eV in the searches and then at 540 eV. HSE06, DD-PBE0 and HISS are single points at those structures, at 510 eV. DD-PBE0 has 1/ε∞ = 0.276 of exact exchange, by the film's calculated ε∞, and HISS is a double range-separated hybrid. An even number of electrons was relaxed without spin, and then tested for a lower magnetic state in r²SCAN, but not in the hybrids. \"HSE06, relaxed\" is no single point, but has each structure converged again in HSE06. At each charge DFT relaxed starting structures about the site. Where a first round of those gave a form of the wanted sort, with an even number of electrons, a learned potential proposed more. The lowest form of that sort was taken, which needn't be the lowest in the cell. Where hops were searched, it then settled, step by step, into any lower minimum that it reaches with its charge kept, either over less than 0.2 eV or, if that minimum is no hop away, by a way no higher than its lowest hop. The film wasn't annealed about it. At +1 it's the ion F⁻ at the chosen O's site, or within 2.5 Å of it. At −1, r²SCAN searched for a form that traps two further electrons on metals, of which one lies within 4.2 Å of that site or of the ion. Where there is none, or the level (+1/−1) lies over the conduction edge, it's a shallow donor as far as this search shows, and any such trap is at most metastable. Its starts had the ion at or beside its site, so that form and level are for an ion that has had no time to diffuse away. Parting into a neutral vacancy and a distant ion is often lower, and is estimated apart, where both were calculated. That adds the vacancy's formation energy to that of the added ion that is its cell's lowest in r²SCAN, with no interaction or barrier. Charge 0 wasn't searched, since all three traps of one electron that we tested gave it to the band in a larger cell. A hop moves the defect by over 1.5 Å, or changes which anions are bonded to each other. It keeps its charge all the way, and in r²SCAN has a barrier back of at least 0.15 eV. Ways on which the charge leaves for a band weren't aimed at, and don't count. A move of under 2.5 Å counts only if the ion both loses a metal and gains one. Changing places with an O was hardly searched. A hop may only cross the void that it's in, and leaving that can take several times as much, so the lowest doesn't show how mobile it is. Its hops were aimed at places between the film's atoms. Most leave its own site vacant, though an O may move in. Those by way of a second vacancy, which may be far lower, weren't searched. A hop's barrier is r²SCAN's highest saddle over the start, with no zero-point energy or correction for images. Where it has several, those within 0.1 eV of that one were tested too, and some lower ones, as where its prefactor is large. Its rate adds the waiting time over any of them that lengthens the wait by a quarter or more in some method. An untested one may still be the slowest. A rate is along that one way, and counts no time in any minimum but the start. A hop's end may fall further. A single hop may be undone, so these aren't the activation energies of diffusion. Climbing-image nudged elastic bands (NEBs) ran towards the likeliest neighbouring minima. A saddle was sought at each hump, and any that converged was relaxed down both sides, until saddles, or NEBs with no hump, joined the two ends, or a few rounds had run. The lowest hops found are given, with each sort of end in turn. Rates are from harmonic transition-state theory with quantum modes and no thermal expansion, times Skodje and Truhlar's tunnelling factor for a parabolic barrier. A prefactor is one saddle's rate divided by exp(−barrier/kT), so it includes the zero-point energy, which the barrier leaves out. Every method's rate has r²SCAN's prefactor, in which any other mode within 15 cm⁻¹ of zero counts as 15. The modes are the whole cell's, at the lower cutoff. Structures and charges are r²SCAN's. A way that was still unjoined after a few rounds of NEBs was dropped, unless those put it under every joined hop, in which case more were run. In, Ga and Zn count as bonded to O, F or N within 2.65, 2.35 and 2.5 Å, and to Cl within 0.35 more. Two anions are bonded within 2.1 Å, or 2.3 with Cl. A metal's count of O leaves out an added O₂. Its bond to O is broken or made if it passes that length by 0.15 Å on both sides.", "film's_making": "The film is modelled by 8 cubic, periodic and stoichiometric cells of 168 atoms, with no surface and no hydrogen of their own. A learned potential cooled each from a melt, at 10 K/ps from 1,900 to 700 K, at no pressure. r²SCAN relaxed the cells to zero pressure, though a cube keeps a shear stress of about 1 GPa, and aged them: it put a vacancy (neutral, and +2) or a proton at each O, or a hydride beside each metal atom, relaxed, undid that and relaxed again, and kept any form that was over 0.04 eV lower with no O–O or metal–metal bond. A wider search can still find lower ones. A sputtered or ALD film isn't made so, and its structure may differ.", "known_errors": "At 14 sites of seven such defects in two compositions, r²SCAN's search was repeated with about twice the starts and paths. Two, of F and Cl in an O's place, found lower starts and hadn't ended. Of the others' 14 lowest barriers, eight stayed within 0.05 eV, and six fell, by 3 to 23%, so a lower hop is often missed. Converged again in cells four times as large, in r²SCAN at the lower cutoff, 13 barriers moved by 0.06 eV (root mean square; 4% of their mean), and one of them by about 20%. Another, which moves 26 atoms, didn't converge there. At the same structures, 94 r²SCAN barriers, none of them O₂'s, differed in VASP by 0.05 eV (root mean square; 4% of their mean), and the oxide ion's by 9%. Against the RPA at the same structures, 131 barriers of F, Cl, N₂ and the oxide ion differed by 8% in r²SCAN, 4% in HSE06, 5% in DD-PBE0 and 14% in HISS (root mean squares, over their mean of 1.3 eV). These defects' prefactors weren't tested, and nor was the harmonic approximation.", "lab_check": "We know of no measured barrier or rate that is surely this defect's, so these values are unchecked.", "cell": {"atoms": "In24 Ga24 Zn24 O96", "side_Å": 12.85, "film's_density_g/cm³": 5.84}, "site": "cell 7, site 153 (InGaZn), an O that was chosen at random, apart from its cell's others", "charges": [{"charge": "+1", "start": {"it_is": "a fluoride ion", "its_anions": [{"atom": "F", "its_metals_(and_how_many_O_each_has)": "Ga at 1.87 Å (3 O), Zn at 2.18 Å (3 O), In at 2.29 Å (4 O)", "Bader_charge_e": -0.8}]}, "search": "18 relaxations at neighbouring places, 15 NEBs and 16 saddles, some of which may be the same", "hops": [{"hop": "F moves to another place", "its_move_Å": 2.4, "its_metals": {"kept": "In", "lost": "GaZn", "gained": "GaZn"}, "from_its_site_at_the_start_and_the_end_Å": [0.2, 2.3], "an_O_ends_within_1_Å_of_where_it_was": true, "saddles_on_the_way": 2, "film's_change": {"furthest_move": "F by 2.40 Å", "move_over_0.5_Å": "1 F, 4 O, 2 Zn and 1 In", "bonds_broken": "1 In–O, 1 Ga–O and 3 Zn–O", "bonds_made": "1 In–O, 1 Ga–O and 3 Zn–O"}, "saddle": {"its_unstable_mode_moves_most": "F", "its_anions": [{"atom": "F", "its_metals_(and_how_many_O_each_has)": "Zn at 2.07 Å (4 O), In at 2.22 Å (5 O), Zn at 2.24 Å (4 O), Ga at 2.29 Å (4 O)", "Bader_charge_e": -0.8}], "atoms_within_3.5_Å_of_the_moving_F_xyz": "F 0.00 0.00 0.00; Zn 0.96 1.68 0.74; In -1.00 -1.23 1.55; Zn 1.45 -0.35 -1.67; Ga -1.84 1.35 -0.11; O -2.19 -0.81 -0.23; O -0.02 0.98 2.32; O 2.39 0.84 -0.37; O 0.19 -1.80 -1.87; O -0.41 2.54 -0.45; Zn -1.46 -1.02 -2.03; O 0.90 -1.84 2.17; O 0.24 0.78 -3.09; Zn 0.30 2.59 -2.30"}, "end": {"it_is": "a fluoride ion", "its_anions": [{"atom": "F", "its_metals_(and_how_many_O_each_has)": "Ga at 2.08 Å (4 O), Zn at 2.15 Å (4 O), In at 2.22 Å (5 O)", "Bader_charge_e": -0.8}]}, "end_over_the_start_eV": {"r²SCAN": 1.53, "HSE06": 1.61, "DD-PBE0": 1.62, "HISS": 1.65, "HSE06, relaxed": 1.61}, "barrier_eV": {"r²SCAN": 2.1, "HSE06": 2.19, "DD-PBE0": 2.21, "HISS": 2.3, "HSE06, relaxed": 2.16}, "barrier's_range_across_methods": {"eV": 0.2, "percent_of_their_mean": 9}, "notes": ["It has no rates, as the start or the saddle has another imaginary mode, or the saddle none."]}], "barriers_of_the_other_hops_that_were_found,_in_r²SCAN_at_the_lower_cutoff_eV": [2.43, 2.9, 3.41], "notes": ["r²SCAN's search also met a minimum 0.38 eV under the start, with the defect 2.9 Å away and 6 of the atoms moved by over 0.5 Å."]}], "note_on_the_runs": "A run of rough relaxations has up to four, with the time of all and the steps of the longest.", "run_times": ["rough r²SCAN relaxations of a search, in our DFT code, 5 runs (168 atoms): 540 to 2,173 s each on 4 vCPUs (AMD EPYC, Intel Xeon).", "rough r²SCAN bands, with their saddles and descents, in our DFT code, 15 runs (168 atoms): 551 to 5,775 s each on 4 vCPUs (AMD EPYC, AMD EPYC 9755, Intel Xeon).", "r²SCAN saddle search and single point, in our DFT code (168 atoms): 379 s on 8 vCPUs (AMD EPYC 9755).", "single points in HSE06, DD-PBE0, HISS, with the search for lower states, in our DFT code, 2 runs (168 atoms): 51 to 72 s each on one H100.", "HSE06 saddle search and single point, in our DFT code (168 atoms): 57 s on one H100.", "r²SCAN relaxation and single point, in our DFT code (168 atoms): 252 s on 8 vCPUs (AMD EPYC 9755).", "HSE06 relaxation and single point, in our DFT code (168 atoms): 26 s on one H100.", "the whole cell's rough r²SCAN force constants, by finite differences, in our DFT code, 2 runs (168 atoms): 227 to 271 s each on one H100."]}